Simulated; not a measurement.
{"series": "On α-AlF₃(01-12) with one added AlF₃ unit, one Al atom takes one PMe₃ after another", "what_changes": "their number", "about": "These values are gathered from the members' own records, and the series may have further members that aren't given here. A pair of members is compared in the methods that have both. The methods disagree on it if two put it in opposite orders, each by more than any stated margin, and it's otherwise too close to tell if one is within that margin. Signs are counted likewise. A percentage is null where the mean size is within the margin. Agreement between methods doesn't show that they're right.", "quantities": [{"quantity": "the energy to take up the last ligand, in eV", "methods_and_checks": ["A model of a step in thermal atomic layer etching. Materials and reagents are varied systematically, so this pair needn't be a known or workable etch. Each value is the energy of its equation's right side less the left, so a large positive one is a very unfavourable step. What isn't in square brackets is a gas. Each gas is the one written molecule, though some would condense or form dimers, as those of Al and Ga do strongly. Plane-wave PAW DFT, with no zero-point terms. Learned potentials proposed the structures, r²SCAN+rVV10 converged them, and any other method is a single point on those. RPBE has no dispersion term, so can put a state that dispersion binds, as it does a large adsorbed molecule, far too high. This sort of step hasn't been checked against measurements on surfaces. With two or more ligands on the atom, one search alone can miss a far lower form. "], "members": [{"member": "1", "note": "[surface] + PMe₃ → [Al with 1 PMe₃]. PMe₃ is trimethylphosphine. By a learned potential, the surface with 1 PMe₃ on its Al atom is metastable by about 1.0 eV.", "r²SCAN+rVV10": -1.11, "HSE06-D3(BJ)": -1.17, "rev-vdW-DF2": -1.1, "RPBE": -0.68, "ωB97M-V": -1.02}, {"member": "2", "note": "[Al with 1 PMe₃] + PMe₃ → [Al with 2 PMe₃]. PMe₃ is trimethylphosphine. By a learned potential, the surface with 1 PMe₃ on its Al atom is metastable by about 1.0 eV.", "r²SCAN+rVV10": -1.34, "HSE06-D3(BJ)": -1.36, "rev-vdW-DF2": -1.18, "RPBE": -0.37, "ωB97M-V": -1.26}], "agreement": {"margin": 0.03, "all methods but RPBE": {"on_each_member's_sign": {"agree": 2, "disagree": 0}, "on_each_pair's_order": {"agree": 1, "disagree": 0}}, "all methods": {"on_each_member's_sign": {"agree": 2, "disagree": 0}, "on_each_pair's_order": {"agree": 0, "disagree": 1}}, "HSE06-D3(BJ) against r²SCAN+rVV10": {"on_each_member's_sign": {"agree": 2, "disagree": 0}, "on_each_pair's_order": {"agree": 1, "disagree": 0}, "mean_difference": -0.04, "mean_absolute_difference_as_percent_of_the_mean_size": 3.3, "mean_absolute_difference_in_changes_between_members_as_percent_of_their_mean_size": 17.4}, "rev-vdW-DF2 against r²SCAN+rVV10": {"on_each_member's_sign": {"agree": 2, "disagree": 0}, "on_each_pair's_order": {"agree": 1, "disagree": 0}, "mean_difference": 0.085, "mean_absolute_difference_as_percent_of_the_mean_size": 6.9, "mean_absolute_difference_in_changes_between_members_as_percent_of_their_mean_size": 65.2}, "ωB97M-V against r²SCAN+rVV10": {"on_each_member's_sign": {"agree": 2, "disagree": 0}, "on_each_pair's_order": {"agree": 1, "disagree": 0}, "mean_difference": 0.085, "mean_absolute_difference_as_percent_of_the_mean_size": 6.9, "mean_absolute_difference_in_changes_between_members_as_percent_of_their_mean_size": 4.3}, "RPBE against r²SCAN+rVV10": {"on_each_member's_sign": {"agree": 2, "disagree": 0}, "on_each_pair's_order": {"agree": 0, "disagree": 1}, "mean_difference": 0.7, "mean_absolute_difference_as_percent_of_the_mean_size": 57.1, "mean_absolute_difference_in_changes_between_members_as_percent_of_their_mean_size": 234.8}}}, {"quantity": "the energy for the atom to leave with its ligands, in eV", "methods_and_checks": ["A model of a step in thermal atomic layer etching. Materials and reagents are varied systematically, so this pair needn't be a known or workable etch. Each value is the energy of its equation's right side less the left, so a large positive one is a very unfavourable step. What isn't in square brackets is a gas. Each gas is the one written molecule, though some would condense or form dimers, as those of Al and Ga do strongly. Plane-wave PAW DFT, with no zero-point terms. Learned potentials proposed the structures, r²SCAN+rVV10 converged them, and any other method is a single point on those. RPBE has no dispersion term, so can put a state that dispersion binds, as it does a large adsorbed molecule, far too high. This sort of step hasn't been checked against measurements on surfaces. With two or more ligands on the atom, one search alone can miss a far lower form. "], "members": [{"member": "1", "note": "[Al with 1 PMe₃] → [vacancy] + AlF₃(PMe₃). By a learned potential, the surface with 1 PMe₃ on its Al atom is metastable by about 1.0 eV.", "r²SCAN+rVV10": 2.94, "HSE06-D3(BJ)": 2.7, "rev-vdW-DF2": 2.45, "RPBE": 1.19, "ωB97M-V": 2.81}, {"member": "2", "note": "[Al with 2 PMe₃] → [vacancy] + AlF₃(PMe₃)₂. By a learned potential, the surface with 2 PMe₃ on its Al atom is metastable by about 0.9 eV.", "r²SCAN+rVV10": 3.63, "HSE06-D3(BJ)": 3.43, "rev-vdW-DF2": 3.07, "RPBE": 1.26, "ωB97M-V": 3.48}], "agreement": {"margin": 0.03, "all methods but RPBE": {"on_each_member's_sign": {"agree": 2, "disagree": 0}, "on_each_pair's_order": {"agree": 1, "disagree": 0}}, "all methods": {"on_each_member's_sign": {"agree": 2, "disagree": 0}, "on_each_pair's_order": {"agree": 1, "disagree": 0}}, "HSE06-D3(BJ) against r²SCAN+rVV10": {"on_each_member's_sign": {"agree": 2, "disagree": 0}, "on_each_pair's_order": {"agree": 1, "disagree": 0}, "mean_difference": -0.22, "mean_absolute_difference_as_percent_of_the_mean_size": 6.7, "mean_absolute_difference_in_changes_between_members_as_percent_of_their_mean_size": 5.8}, "rev-vdW-DF2 against r²SCAN+rVV10": {"on_each_member's_sign": {"agree": 2, "disagree": 0}, "on_each_pair's_order": {"agree": 1, "disagree": 0}, "mean_difference": -0.525, "mean_absolute_difference_as_percent_of_the_mean_size": 16.0, "mean_absolute_difference_in_changes_between_members_as_percent_of_their_mean_size": 10.1}, "ωB97M-V against r²SCAN+rVV10": {"on_each_member's_sign": {"agree": 2, "disagree": 0}, "on_each_pair's_order": {"agree": 1, "disagree": 0}, "mean_difference": -0.14, "mean_absolute_difference_as_percent_of_the_mean_size": 4.3, "mean_absolute_difference_in_changes_between_members_as_percent_of_their_mean_size": 2.9}, "RPBE against r²SCAN+rVV10": {"on_each_member's_sign": {"agree": 2, "disagree": 0}, "on_each_pair's_order": {"agree": 1, "disagree": 0}, "mean_difference": -2.06, "mean_absolute_difference_as_percent_of_the_mean_size": 62.7, "mean_absolute_difference_in_changes_between_members_as_percent_of_their_mean_size": 89.9}}}, {"quantity": "the energy of the whole removal from this site, in eV", "methods_and_checks": ["A model of a step in thermal atomic layer etching. Materials and reagents are varied systematically, so this pair needn't be a known or workable etch. Each value is the energy of its equation's right side less the left, so a large positive one is a very unfavourable step. What isn't in square brackets is a gas. Each gas is the one written molecule, though some would condense or form dimers, as those of Al and Ga do strongly. Plane-wave PAW DFT, with no zero-point terms. Learned potentials proposed the structures, r²SCAN+rVV10 converged them, and any other method is a single point on those. RPBE has no dispersion term, so can put a state that dispersion binds, as it does a large adsorbed molecule, far too high. This sort of step hasn't been checked against measurements on surfaces. With two or more ligands on the atom, one search alone can miss a far lower form. "], "members": [{"member": "1", "note": "[surface] + PMe₃ → [vacancy] + AlF₃(PMe₃).", "r²SCAN+rVV10": 1.83, "HSE06-D3(BJ)": 1.52, "rev-vdW-DF2": 1.35, "RPBE": 0.5, "ωB97M-V": 1.79}, {"member": "2", "note": "[surface] + 2 PMe₃ → [vacancy] + AlF₃(PMe₃)₂.", "r²SCAN+rVV10": 1.18, "HSE06-D3(BJ)": 0.89, "rev-vdW-DF2": 0.79, "RPBE": 0.21, "ωB97M-V": 1.2}], "agreement": {"margin": 0.03, "all methods but RPBE": {"on_each_member's_sign": {"agree": 2, "disagree": 0}, "on_each_pair's_order": {"agree": 1, "disagree": 0}}, "all methods": {"on_each_member's_sign": {"agree": 2, "disagree": 0}, "on_each_pair's_order": {"agree": 1, "disagree": 0}}, "HSE06-D3(BJ) against r²SCAN+rVV10": {"on_each_member's_sign": {"agree": 2, "disagree": 0}, "on_each_pair's_order": {"agree": 1, "disagree": 0}, "mean_difference": -0.3, "mean_absolute_difference_as_percent_of_the_mean_size": 19.9, "mean_absolute_difference_in_changes_between_members_as_percent_of_their_mean_size": 3.1}, "rev-vdW-DF2 against r²SCAN+rVV10": {"on_each_member's_sign": {"agree": 2, "disagree": 0}, "on_each_pair's_order": {"agree": 1, "disagree": 0}, "mean_difference": -0.435, "mean_absolute_difference_as_percent_of_the_mean_size": 28.9, "mean_absolute_difference_in_changes_between_members_as_percent_of_their_mean_size": 13.8}, "ωB97M-V against r²SCAN+rVV10": {"on_each_member's_sign": {"agree": 2, "disagree": 0}, "on_each_pair's_order": {"agree": 1, "disagree": 0}, "mean_difference": -0.01, "mean_absolute_difference_as_percent_of_the_mean_size": 2.0, "mean_absolute_difference_in_changes_between_members_as_percent_of_their_mean_size": 9.2}, "RPBE against r²SCAN+rVV10": {"on_each_member's_sign": {"agree": 2, "disagree": 0}, "on_each_pair's_order": {"agree": 1, "disagree": 0}, "mean_difference": -1.15, "mean_absolute_difference_as_percent_of_the_mean_size": 76.4, "mean_absolute_difference_in_changes_between_members_as_percent_of_their_mean_size": 55.4}}}, {"quantity": "the energy of the whole removal from the bulk crystal, in eV", "methods_and_checks": ["A model of a step in thermal atomic layer etching. Materials and reagents are varied systematically, so this pair needn't be a known or workable etch. Each value is the energy of its equation's right side less the left, so a large positive one is a very unfavourable step. What isn't in square brackets is a gas. Each gas is the one written molecule, though some would condense or form dimers, as those of Al and Ga do strongly. Plane-wave PAW DFT, with no zero-point terms. Learned potentials proposed the structures, r²SCAN+rVV10 converged them, and any other method is a single point on those. RPBE has no dispersion term, so can put a state that dispersion binds, as it does a large adsorbed molecule, far too high. This sort of step hasn't been checked against measurements on surfaces. With two or more ligands on the atom, one search alone can miss a far lower form. "], "members": [{"member": "1", "note": "[Al's share of the crystal] + PMe₃ → AlF₃(PMe₃).", "r²SCAN+rVV10": 1.75, "HSE06-D3(BJ)": 1.47, "rev-vdW-DF2": 1.33, "RPBE": 0.5, "ωB97M-V": 1.72}, {"member": "2", "note": "[Al's share of the crystal] + 2 PMe₃ → AlF₃(PMe₃)₂.", "r²SCAN+rVV10": 1.1, "HSE06-D3(BJ)": 0.84, "rev-vdW-DF2": 0.77, "RPBE": 0.21, "ωB97M-V": 1.14}], "agreement": {"margin": 0.03, "all methods but RPBE": {"on_each_member's_sign": {"agree": 2, "disagree": 0}, "on_each_pair's_order": {"agree": 1, "disagree": 0}}, "all methods": {"on_each_member's_sign": {"agree": 2, "disagree": 0}, "on_each_pair's_order": {"agree": 1, "disagree": 0}}, "HSE06-D3(BJ) against r²SCAN+rVV10": {"on_each_member's_sign": {"agree": 2, "disagree": 0}, "on_each_pair's_order": {"agree": 1, "disagree": 0}, "mean_difference": -0.27, "mean_absolute_difference_as_percent_of_the_mean_size": 18.9, "mean_absolute_difference_in_changes_between_members_as_percent_of_their_mean_size": 3.1}, "rev-vdW-DF2 against r²SCAN+rVV10": {"on_each_member's_sign": {"agree": 2, "disagree": 0}, "on_each_pair's_order": {"agree": 1, "disagree": 0}, "mean_difference": -0.375, "mean_absolute_difference_as_percent_of_the_mean_size": 26.3, "mean_absolute_difference_in_changes_between_members_as_percent_of_their_mean_size": 13.8}, "ωB97M-V against r²SCAN+rVV10": {"on_each_member's_sign": {"agree": 2, "disagree": 0}, "on_each_pair's_order": {"agree": 1, "disagree": 0}, "mean_difference": 0.005, "mean_absolute_difference_as_percent_of_the_mean_size": 2.5, "mean_absolute_difference_in_changes_between_members_as_percent_of_their_mean_size": 10.8}, "RPBE against r²SCAN+rVV10": {"on_each_member's_sign": {"agree": 2, "disagree": 0}, "on_each_pair's_order": {"agree": 1, "disagree": 0}, "mean_difference": -1.07, "mean_absolute_difference_as_percent_of_the_mean_size": 75.1, "mean_absolute_difference_in_changes_between_members_as_percent_of_their_mean_size": 55.4}}}]}